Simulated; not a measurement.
{"series": "Reactions of WHBr4 in the gas: exchange at W–Br", "what_changes": "the other molecule", "about": "These values are gathered from the members' own records, and the series may have further members that aren't given here. A pair of members is compared in the methods that have both. The methods disagree on it if two put it in opposite orders, each by more than any stated margin, and it's otherwise too close to tell if one is within that margin. Signs are counted likewise. A percentage is null where the mean size is within the margin. Agreement between methods doesn't show that they're right.", "quantities": [{"quantity": "the reaction's enthalpy at 298 K, in kJ/mol", "methods_and_checks": ["Single points in def2-TZVPD in PySCF, on ωB97X-D3(BJ) structures (or in a few cases ωB97X-V's) that the learned potential OrbMol-v2 proposed, with harmonic thermal terms. Each is one reaction of free molecules in the gas, which was listed by rule, and the pair may react faster in another way. Against measurements on small molecules, ωB97M-V missed three of our five marks. Its reaction enthalpies are off by 7 kJ/mol on average (8%) in 27 cases with no transition metal, which passed, and by 20 (24%) in 14 with one, which missed. Its 16 rates of abstraction are off threefold on average, which passed. Its 12 other rates are off twentyfold, and their changes between like cases by 106%, which missed. The worst are its only two of transition metals: Ti(NMe2)4 with NH3 is ten million times too slow, for no known reason, and Fe(CO)4 with H2, which changes spin, 20,000 times too fast. Its 20 activation energies are off by 7 kJ/mol (42%), which missed. In that order CCSD(T), which lacks that Ti case, is off by 6%, 16%, elevenfold, eightfold and 21%. Four more cases have no calculated rate. Nearly all the rates are of silanes and germanes, and none is of Mo, W, Ru, Rh or Ir, nor of an exchange between centres, a silylation, an addition to an oxo or a transfer of O."], "members": [{"member": "WHBr4 + AlH3 → WH2Br3 + AlH2Br", "note": "Its own record has doubts.", "ωB97M-V": -86.5, "PW6B95-D3(BJ)": -71.5, "PBE0-D3(BJ)": -76.8, "r²SCAN-D4": -73.8}, {"member": "WHBr4 + BH3 → WH2Br3 + BH2Br", "note": "Its own record has doubts.", "ωB97M-V": -13.2, "PW6B95-D3(BJ)": -0.7, "PBE0-D3(BJ)": -7.2, "r²SCAN-D4": -1.8}, {"member": "WHBr4 + H2 → WH2Br3 + HBr", "note": "Its own record has doubts.", "ωB97M-V": 62.4, "PW6B95-D3(BJ)": 80.5, "PBE0-D3(BJ)": 72.8, "r²SCAN-D4": 83.1}, {"member": "WHBr4 + SiH4 → WH2Br3 + SiH3Br", "note": "Its own record has doubts.", "ωB97M-V": -8.8, "PW6B95-D3(BJ)": 7.2, "PBE0-D3(BJ)": 0.9, "r²SCAN-D4": 7.5}], "agreement": {"margin": 4.0, "all methods": {"on_each_member's_sign": {"agree": 2, "disagree": 1, "too_close_to_tell": 1}, "on_each_pair's_order": {"agree": 6, "disagree": 0}}, "PW6B95-D3(BJ) against ωB97M-V": {"on_each_member's_sign": {"agree": 2, "disagree": 1, "too_close_to_tell": 1}, "on_each_pair's_order": {"agree": 6, "disagree": 0}, "mean_difference": 15.4, "mean_absolute_difference_as_percent_of_the_mean_size": 36.0, "mean_absolute_difference_in_changes_between_members_as_percent_of_their_mean_size": 3.9}, "PBE0-D3(BJ) against ωB97M-V": {"on_each_member's_sign": {"agree": 3, "disagree": 0, "too_close_to_tell": 1}, "on_each_pair's_order": {"agree": 6, "disagree": 0}, "mean_difference": 8.95, "mean_absolute_difference_as_percent_of_the_mean_size": 20.9, "mean_absolute_difference_in_changes_between_members_as_percent_of_their_mean_size": 2.9}, "r²SCAN-D4 against ωB97M-V": {"on_each_member's_sign": {"agree": 2, "disagree": 1, "too_close_to_tell": 1}, "on_each_pair's_order": {"agree": 6, "disagree": 0}, "mean_difference": 15.3, "mean_absolute_difference_as_percent_of_the_mean_size": 35.8, "mean_absolute_difference_in_changes_between_members_as_percent_of_their_mean_size": 7.0}}}, {"quantity": "the enthalpy of the fastest path's highest saddle over the free reactants at 298 K, in kJ/mol", "methods_and_checks": ["Single points in def2-TZVPD in PySCF, on ωB97X-D3(BJ) structures (or in a few cases ωB97X-V's) that the learned potential OrbMol-v2 proposed, with harmonic thermal terms. Each is one reaction of free molecules in the gas, which was listed by rule, and the pair may react faster in another way. Against measurements on small molecules, ωB97M-V missed three of our five marks. Its reaction enthalpies are off by 7 kJ/mol on average (8%) in 27 cases with no transition metal, which passed, and by 20 (24%) in 14 with one, which missed. Its 16 rates of abstraction are off threefold on average, which passed. Its 12 other rates are off twentyfold, and their changes between like cases by 106%, which missed. The worst are its only two of transition metals: Ti(NMe2)4 with NH3 is ten million times too slow, for no known reason, and Fe(CO)4 with H2, which changes spin, 20,000 times too fast. Its 20 activation energies are off by 7 kJ/mol (42%), which missed. In that order CCSD(T), which lacks that Ti case, is off by 6%, 16%, elevenfold, eightfold and 21%. Four more cases have no calculated rate. Nearly all the rates are of silanes and germanes, and none is of Mo, W, Ru, Rh or Ir, nor of an exchange between centres, a silylation, an addition to an oxo or a transfer of O."], "members": [{"member": "WHBr4 + H2 → WH2Br3 + HBr", "note": "Its own record has doubts.", "ωB97M-V": 83.6, "PW6B95-D3(BJ)": 86.7, "PBE0-D3(BJ)": 73.9, "r²SCAN-D4": 77.9}, {"member": "WHBr4 + SiH4 → WH2Br3 + SiH3Br", "note": "Its own record has doubts.", "ωB97M-V": 42.0, "PW6B95-D3(BJ)": 39.5, "PBE0-D3(BJ)": 37.0, "r²SCAN-D4": 48.3}], "agreement": {"margin": 4.0, "all methods": {"on_each_member's_sign": {"agree": 2, "disagree": 0}, "on_each_pair's_order": {"agree": 1, "disagree": 0}}, "PW6B95-D3(BJ) against ωB97M-V": {"on_each_member's_sign": {"agree": 2, "disagree": 0}, "on_each_pair's_order": {"agree": 1, "disagree": 0}, "mean_difference": 0.3, "mean_absolute_difference_as_percent_of_the_mean_size": 4.5, "mean_absolute_difference_in_changes_between_members_as_percent_of_their_mean_size": 13.5}, "PBE0-D3(BJ) against ωB97M-V": {"on_each_member's_sign": {"agree": 2, "disagree": 0}, "on_each_pair's_order": {"agree": 1, "disagree": 0}, "mean_difference": -7.35, "mean_absolute_difference_as_percent_of_the_mean_size": 11.7, "mean_absolute_difference_in_changes_between_members_as_percent_of_their_mean_size": 11.3}, "r²SCAN-D4 against ωB97M-V": {"on_each_member's_sign": {"agree": 2, "disagree": 0}, "on_each_pair's_order": {"agree": 1, "disagree": 0}, "mean_difference": 0.3, "mean_absolute_difference_as_percent_of_the_mean_size": 9.6, "mean_absolute_difference_in_changes_between_members_as_percent_of_their_mean_size": 28.8}}}]}